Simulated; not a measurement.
{"property": "energy of slip along a plane", "host": "CdTe", "host_structure": "zinc-blende", "slip": "slip by 1/2[1 -1 0] on (1 1 1), in the shuffle set", "series": ["The slip by 1/2[1 -1 0] on (1 1 1), in the shuffle set in zinc-blende crystals", "Slip in zinc-blende CdTe"], "definition": "It's the generalised stacking-fault energy: the excess over the perfect crystal, for each unit of area, as the crystal above a plane slips on that below. Its highest value is the unstable fault energy, and isn't a dislocation's Peierls barrier. On the straight path the atoms and the cell relax only along the normal. Its second half mirrors its first. On the free path they also relax sideways, at right angles to the vector. No atom relaxes along the vector, and the plane keeps its smallest cell, so a lower route may exist.", "method": "r²SCAN, with plane waves and PAW, in a leaning periodic cell of 12 atoms with no vacuum, and one slip plane in its 23 Å. The learned potential PET-MAD mapped 187 shifts, up to 1.6 Å to either side of the straight path. Its lowest route gave the free path's starts. The plane waves faded out smoothly about a cutoff of 390 eV, with Gaussian smearing of 0.05 eV, and energies are taken to zero width. It was relaxed on 6×6×1 (generalised) k-points, and its energy is on 10×10×1 (generalised). The DFT code's search for lower electronic states ran on each final structure, and included magnetic ones. HSE06, PBEsol and LDA repeated the highest points as single points on r²SCAN's structures, at 300, 300 and 300 eV. The structures were scaled by 0.990 for PBEsol and 0.977 for LDA, which brings the pure host to that functional's own volume. HSE06 took the coarser mesh, and its energies add r²SCAN's change from that to the finer one. There is no spin–orbit coupling, and no vibration or temperature. Neighbours are listed out to 3.46 Å, or to 1.22 times the nearest one's distance if that is more.", "known_errors": "The energy of slip hasn't been checked against measurements. Cells half as long again moved six curves' tops by 0.3% on average. A search on a wider grid, with about four times the points, found no lower unbroken path for any of 20 curves drawn at random.", "geometry_r2SCAN": {"vector_in_the_printed_cells_ang": [2.318, -4.016, 0.0], "its_length_ang": 4.637, "gap_between_the_atomic_planes_ang": 2.839}, "straight_path": {"highest_energy_mJ_per_m2": {"r2SCAN": 485, "HSE06": 511, "PBEsol": 458, "LDA": 487}, "agreement": "The methods agree on the sign. They span 53, or 11% of their mean size.", "its_share_of_the_vector": 0.5, "steepest_slope_r2SCAN_GPa": 3.57, "curve_r2SCAN": {"share_of_the_vector": [0.062, 0.125, 0.188, 0.25, 0.312, 0.375, 0.438, 0.5], "energy_mJ_per_m2": [10.3, 41.6, 94.5, 169, 264, 366, 451, 485], "restoring_stress_GPa": [0.71, 1.45, 2.2, 2.95, 3.49, 3.42, 2.23, 0.0], "expansion_along_the_normal_ang": [0.0, -0.02, -0.04, -0.06, -0.08, -0.08, -0.07, -0.06], "gap_on_the_mesh_eV": [1.71, 1.68, 1.64, 1.58, 1.49, 1.38, 1.28, 1.24], "shortest_distance_across_the_plane_ang": ["Cd–Te 2.84", "Cd–Te 2.86", "Cd–Te 2.88", "Cd–Te 2.93", "Cd–Te 3.00", "Cd–Te 3.11", "Cd–Te 3.27", "Cd–Te 3.46"]}, "at_the_highest_point_r2SCAN": {"on_the_coarser_mesh_mJ_per_m2": 485, "nearest_inequivalent_atoms": [{"element": "Cd", "height_ang": -5.17, "neighbours_ang": "3 Te at 2.839, 1 Te at 2.851", "bader_charge_e": 0.61}, {"element": "Te", "height_ang": -2.32, "neighbours_ang": "1 Cd at 2.851, 3 Cd at 2.871", "bader_charge_e": -0.58}, {"element": "Cd", "height_ang": -1.28, "neighbours_ang": "3 Te at 2.871, 2 Te at 3.460", "bader_charge_e": 0.69}, {"element": "Te", "height_ang": 1.28, "neighbours_ang": "3 Cd at 2.878, 2 Cd at 3.460", "bader_charge_e": -0.71}, {"element": "Cd", "height_ang": 2.34, "neighbours_ang": "1 Te at 2.838, 3 Te at 2.878", "bader_charge_e": 0.61}, {"element": "Te", "height_ang": 5.18, "neighbours_ang": "4 Cd at 2.837", "bader_charge_e": -0.61}], "cell_ang": [[4.637, 0.0, 0.0], [2.318, 4.016, 0.0], [-1.159, 2.008, 22.653]], "atoms_ang": ["Te 2.318 4.016 1.453", "Cd 2.318 1.339 2.392", "Te 2.318 1.339 5.239", "Cd 4.637 2.677 6.183", "Te 4.637 2.677 9.034", "Cd 2.318 4.016 10.073", "Te 3.478 2.008 12.641", "Cd 1.159 3.346 13.697", "Te 1.159 3.346 16.535", "Cd 3.478 4.685 17.470", "Te 3.478 4.685 20.319", "Cd 3.478 2.008 21.259"]}}, "free_path": {"highest_energy_mJ_per_m2": {"r2SCAN": 407, "HSE06": 447, "PBEsol": 388, "LDA": 408}, "agreement": "The methods agree on the sign. They span 59, or 14% of their mean size.", "its_share_of_the_vector": 0.5, "curve_r2SCAN": {"share_of_the_vector": [0.062, 0.125, 0.188, 0.25, 0.312, 0.375, 0.438, 0.5, 0.562, 0.625, 0.688, 0.75, 0.812, 0.875, 0.938], "energy_mJ_per_m2": [10.3, 41.1, 91.9, 161, 242, 323, 384, 407, 384, 323, 242, 161, 91.9, 41.1, 10.3], "restoring_stress_GPa": [0.71, 1.41, 2.08, 2.64, 2.89, 2.57, 1.51, 0.0, -1.51, -2.57, -2.89, -2.64, -2.08, -1.41, -0.71], "expansion_along_the_normal_ang": [0.0, -0.02, -0.04, -0.08, -0.13, -0.18, -0.23, -0.24, -0.23, -0.18, -0.13, -0.08, -0.04, -0.02, 0.0], "move_to_the_side_ang": [-0.01, -0.06, -0.13, -0.24, -0.38, -0.55, -0.72, -0.8, -0.72, -0.55, -0.38, -0.24, -0.13, -0.06, -0.01], "gap_on_the_mesh_eV": [1.71, 1.68, 1.64, 1.59, 1.52, 1.47, 1.44, 1.42, 1.44, 1.47, 1.52, 1.59, 1.64, 1.68, 1.71], "shortest_distance_across_the_plane_ang": ["Cd–Te 2.84", "Cd–Te 2.86", "Cd–Te 2.88", "Cd–Te 2.93", "Cd–Te 2.99", "Cd–Te 3.09", "Cd–Te 3.23", "Cd–Te 3.42", "Cd–Te 3.23", "Cd–Te 3.09", "Cd–Te 2.99", "Cd–Te 2.93", "Cd–Te 2.88", "Cd–Te 2.86", "Cd–Te 2.84"]}, "at_the_highest_point_r2SCAN": {"on_the_coarser_mesh_mJ_per_m2": 407, "nearest_inequivalent_atoms": [{"element": "Cd", "height_ang": -5.05, "neighbours_ang": "2 Te at 2.836, 2 Te at 2.846", "bader_charge_e": 0.61}, {"element": "Te", "height_ang": -2.21, "neighbours_ang": "1 Cd at 2.822, 1 Cd at 2.848, 2 Cd at 2.879", "bader_charge_e": -0.59}, {"element": "Cd", "height_ang": -1.2, "neighbours_ang": "1 Te at 2.822, 2 Te at 2.879, 2 Te at 3.418", "bader_charge_e": 0.69}, {"element": "Te", "height_ang": 1.2, "neighbours_ang": "1 Cd at 2.845, 2 Cd at 2.906, 2 Cd at 3.418", "bader_charge_e": -0.73}, {"element": "Cd", "height_ang": 2.28, "neighbours_ang": "1 Te at 2.836, 1 Te at 2.845, 2 Te at 2.906", "bader_charge_e": 0.62}, {"element": "Te", "height_ang": 5.12, "neighbours_ang": "4 Cd at 2.836", "bader_charge_e": -0.61}], "cell_ang": [[4.637, 0.0, 0.0], [2.318, 4.016, 0.0], [-1.85, 1.609, 22.472]], "atoms_ang": ["Te 2.407 4.067 1.544", "Cd 2.407 1.389 2.486", "Te 2.422 1.398 5.331", "Cd 4.746 2.740 6.276", "Te 4.634 2.675 9.120", "Cd 2.280 3.993 10.126", "Te 2.824 1.631 12.535", "Cd 0.467 2.947 13.612", "Te 0.561 3.001 16.446", "Cd 2.880 4.340 17.383", "Te 2.876 4.338 20.229", "Cd 2.876 1.660 21.171"]}}, "perfect_crystal_r2SCAN": {"space_group": "F-43m (216)", "unstrained_cell_to_which_the_indices_refer": {"a_ang": 6.558, "b_ang": 6.558, "c_ang": 6.558, "alpha": 90.0, "beta": 90.0, "gamma": 90.0}, "bulk_modulus_at_fixed_shape_and_sites_GPa": 40, "unstrained_gap_eV": 1.17, "atoms": [{"element": "Te", "neighbours_ang": "4 Cd at 2.839", "bader_charge_e": -0.62}, {"element": "Cd", "neighbours_ang": "4 Te at 2.839", "bader_charge_e": 0.62}]}, "run_times": ["r²SCAN relaxation of the perfect crystal, in the DFT code (2 atoms): 9 s on 8 vCPUs (AMD EPYC).", "a search of paths of slip on the learned potential PET-MAD (6 atoms): 25 s on 16 vCPUs (AMD EPYC).", "r²SCAN single points of the perfect crystal, in the DFT code (12 atoms): 19 s on 8 vCPUs (AMD EPYC).", "r²SCAN relaxations and single points along a slip, in the DFT code, 3 runs (12 atoms): 69 to 1,721 s each on 16 vCPUs (AMD EPYC, Intel Xeon, Intel Xeon 6975P-C).", "HSE06 single points on r²SCAN's structures, in the DFT code (12 atoms): 325 s on 16 vCPUs (AMD EPYC 9755).", "PBEsol search for the perfect crystal's volume, in the DFT code (2 atoms): 4 s on 8 vCPUs (AMD EPYC).", "PBEsol single points on r²SCAN's structures, in the DFT code (12 atoms): 90 s on 16 vCPUs (Intel Xeon).", "LDA search for the perfect crystal's volume, in the DFT code (2 atoms): 3 s on 8 vCPUs (AMD EPYC).", "LDA single points on r²SCAN's structures, in the DFT code (12 atoms): 83 s on 16 vCPUs (Intel Xeon)."]}